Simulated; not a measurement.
{"formula": "Y4Pd3Sn", "space_group": "Pmm2", "property": "plasma frequency and Fermi velocity", "method": {"name": "r²SCAN", "program": "The DFT code and BoltzTraP2 26.3.1", "known_error": "In our tests on 28 metals, its plasma frequencies missed the measured ones by 13% in the median and were mostly too high, most of all in the magnets Fe and FeSn, at 1.7 and 2.6 times the measured."}, "notes": ["BoltzTraP2 interpolated the bands from 477 irreducible k-points. The sums over the Fermi surface are at 300 K, without spin–orbit coupling. The plasma frequency is Drude's, unscreened. All electrons are taken to have one mean free path λ, which isn't calculated. Correlations that make electrons heavier are left out."], "values": {"plasma_frequency_eV": 3.29, "rms_fermi_velocity_1e5_m_per_s": 3.64, "resistivity_times_mean_free_path_1e-16_ohm_m2": 18.5, "lowest_plasma_frequency_eV": 1.83, "highest_plasma_frequency_eV": 4.06, "resistivity_times_mean_free_path_along_best_axis_1e-16_ohm_m2": 12.0, "resistivity_times_mean_free_path_along_worst_axis_1e-16_ohm_m2": 52.1}, "structure": {"cell": {"a": 3.907, "b": 4.526, "c": 10.744}, "sites": [["Y", "1a", 0, 0, 0], ["Y", "1b", 0, 0.5, 0.2985], ["Y", "1c", 0.5, 0, 0.51], ["Y", "1d", 0.5, 0.5, 0.7719], ["Pd", "1a", 0, 0, 0.7265], ["Pd", "1b", 0, 0.5, 0.5637], ["Pd", "1c", 0.5, 0, 0.2335], ["Sn", "1d", 0.5, 0.5, 0.0663]], "relaxed_in": "r²SCAN", "starting_structure": "a guess, made by putting other elements into a known structure and scaling its cell"}, "ground_state": {"method": "r²SCAN", "program": "dft", "energy_above_hull_meV_per_atom": 47, "magnetic_order": "none"}, "notes_on_the_results": {"notes": ["The plasma frequency is 4.06 eV along a, 3.54 along b and 1.83 along c, with a root mean square of 3.29. On their own k-mesh, these sums have 0.74 states per eV and atom at the Fermi level.", "The resistivity times λ is 12.0 × 10⁻¹⁶ Ω m² along a, 16.8 along b and 52.1 along c, with a harmonic mean of 18.5."]}, "run_times": {"this_property": ["r²SCAN single point with band energies (8 atoms, 240 k-points, bands at 80 k-points): 34 s on 4 vCPUs (Intel Xeon).", "r²SCAN single point with band energies, 4 runs (8 atoms, 240 k-points): from 13 s (bands at 195 k-points) to 25 s (bands at 320 k-points) on 16 vCPUs (AMD EPYC), summing to 77 s.", "BoltzTraP2, band interpolation and Boltzmann transport, 3 runs (8 atoms, 6 bands): from 4 s (80 irreducible k-points) to 5 s (477 irreducible k-points) on 4 vCPUs (Intel Xeon), summing to 13 s.", "Together these used 24 vCPU-minutes."]}}